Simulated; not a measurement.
{"material": "P2₁/c MoO₂(10-1) on Pnna SnWO₄(010)", "family": "metals on semiconductors and insulators", "design": {"substrate": "SnWO4", "film": "MoO2", "fit": 1}, "method": "One abrupt interface between two stoichiometric slabs in vacuum, at 0 K, with the film strained to the substrate. Indices are on the axes of each space group's standard setting. Each crystal was relaxed beforehand in r²SCAN+rVV10 in VASP. The learned potential PET-MAD ranked its faces and endings, and with D3 chose the arrangement, and but for magnetic metals and some other magnets set the film's thinning and inner displacements and each slab's far face, which DFT holds as they are. r²SCAN+rVV10 in our DFT code (PAW, 480 eV, dipole correction) relaxed up to 6 Å on each side of the interface, and the same atoms of each slab alone, for up to three pairs of endings. The values are those of the pair with the highest work of separation less the cost of its two cuts, which is the potential's less what the bare slabs gain in DFT. Band edges are those of the unstrained bulk crystals in HSE06, plus any spin–orbit shift from r²SCAN in VASP, lined up by the atoms' potentials in each slab's middle, and followed to the interface along any field there.", "check_against_measurements": {"summary": "The barriers were compared with published measurements on 249 pairs, whatever face was measured and with a pair's two barriers related by its measured gap, and were 0.45 eV off for electrons and 0.53 for holes (root mean square), with the largest misses on wide gaps. Their differences between two substrates under one metal beat predicting none, though for electrons only narrowly without the gaps of over 5 eV, but those between two metals on one substrate didn't: they were 0.44 eV off against 0.38, though 70% of those measured at 0.2 eV or more had the right sign. The works were compared with those of 62 pairs, mostly from liquid drops on ceramics or glass and then raised by 28% (the median by which the solid metals' calculated surface energies exceed their liquids' measured surface tensions), and were 0.76 J/m² too high on average, most of all on nitrides, SiC and diamond, and their differences were worse than predicting none (1.04 against 0.54 J/m²). The dipole is unchecked. Where two metals' barriers were calculated to differ by 0.65 eV or more, the measured difference was typically a third of that, so a ranking of metals is the calculation's, and may not hold in real contacts. The 25 electron barriers that were calculated at 0.6 eV or less, with 1.5 eV or more for holes, were 0.5 eV too low on average. About a fifth of the library was added after this comparison: most of its magnets, ordered alloys and semimetals, every crystal of over 24 atoms, and those with Pr, Nd or a noble gas. Eleven electron barriers with those metals, seven of them Cr's, were then 0.77 eV off, or 0.43 without Cr on BN, which was 2.2 eV too low. Three more were stopped unfinished.", "properties": {"electron barrier": {"bar": "missed, with an error in a change of substrate of 0.63 eV, against a bar of 0.40 and 1.31 for predicting no change", "least_change_taken_as_resolved": "0.65 eV"}, "hole barrier": {"bar": "missed, with an error in a change of substrate of 0.80 eV, against a bar of 0.40 and 1.71 for predicting no change", "least_change_taken_as_resolved": "0.8 eV"}}, "failed": {"a barrier's change between two metals on one substrate": "an error of 0.44 eV, against a bar of 0.40 and 0.38 for predicting no change", "work of separation": "an error in a change of 1.04 J/m², against a bar of 0.45 and 0.54 for predicting no change"}}, "known_limit": "Against measurements of liquid metals on crystals with a gap, this method's works of separation did worse than predicting no change. They are those of ideal, clean faces, and can be many times the measured ones, above all on diamond, SiC and nitrides.", "warnings": ["MoO₂ is taken to have no magnetic order, and so has no spin here, whether or not r²SCAN would give it a moment.", "Nothing tests how far the two crystals would react in time, or whether this interface could be grown. Other faces, endings or oxygen contents can give very different values."], "caution": "Some of these results are doubtful; see the notes after them.", "substrate": {"formula": "SnWO4", "space_group": "Pnna", "lattice_lengths_A": [5.564, 11.667, 4.98], "face": "(010)", "cells_in_the_ending": 1, "outer_planes_before_relaxing": "Sn, O₂ at 1.2 Å, O₂ at 2.4 Å, W₂ at 2.9 Å (the cut goes through a plane of Sn₂, and leaves it partly filled, with Sn)", "on_the_relaxed_bare_face": "each element's outermost atom lies at a depth of 0.0 Å for Sn, 0.8 Å for O and 2.5 Å for W", "hse06_gap_eV": 1.78, "r2scan_rvv10_gap_without_spin_orbit_coupling_eV": 1.25, "spin_orbit_coupling_included": true, "bare_ionisation_energy_eV": 5.54, "bare_electron_affinity_eV": 3.76}, "film": {"formula": "MoO2", "space_group": "P2_1/c", "lattice_lengths_A": [5.534, 4.865, 5.636], "face": "(10-1)", "cells_in_the_ending": 1, "outer_planes_before_relaxing": "O₂, Mo₂ at 1.1 Å, O₂ at 2.2 Å, O₂ at 2.5 Å (the cut goes through a plane of O₃, and leaves it partly filled, with O₂)", "on_the_relaxed_bare_face": "each element's outermost atom lies at a depth of 0.0 Å for O and 1.3 Å for Mo", "note": "The lattice lengths are the unstrained crystal's, and the bare levels the strained film's.", "bare_work_function_eV": 6.15}, "fit": "1 cell of MoO₂(10-1) on 1 of SnWO₄(010), with [010] along [001], in 27.7 Å² and 78 atoms; the film is strained by +2.4% and −0.1% in the plane and −1.7% along its normal", "values": {"electron_barrier_eV": 0.37, "hole_barrier_eV": 1.41, "work_of_separation_J_per_m2": 0.52, "shortest_distance_across_A": 2.44, "interface_dipole_eV": 2.02}, "standard_errors": {}, "definitions": {"electron_barrier_eV": "The substrate's conduction edge less the Fermi level.", "hole_barrier_eV": "The Fermi level less the substrate's valence edge.", "work_of_separation_J_per_m2": "The energy to part the interface into two relaxed slabs, with the film still strained.", "shortest_distance_across_A": "The shortest distance between an atom of the substrate and one of the film.", "interface_dipole_eV": "How far joining raises the film's levels against the substrate's, from where a common vacuum level puts them."}, "search": ["the learned potential PET-MAD, with D3's dispersion, relaxed 32 placings, and has a work of separation of 0.45 J/m² for this one", "SnWO₄ ends, before relaxing and in one cell of its face, in Sn, O₂ at 1.2 Å, O₂ at 2.4 Å, W₂ at 2.9 Å (the cut goes through a plane of Sn₂, and leaves it partly filled, with Sn)", "MoO₂ ends, before relaxing and in one cell of its face, in O₂, Mo₂ at 1.1 Å, O₂ at 2.2 Å, O₂ at 2.5 Å (the cut goes through a plane of O₃, and leaves it partly filled, with O₂)"], "other_endings": [], "bonding": "shortest distance across 2.44 Å (O–Sn, the film's atom first); contacts within 1.17 times their covalent radii and 0.7 Å of both atoms' shortest: Mo–Sn 3.6 per nm² at 2.99 Å", "structure": {"cell_A": [[4.98, 0.0, 0.0], [0.0, 5.564, 0.0], [0.0, 0.0, 50.4]], "symbols": "Sn O O O O W W O O O O Sn Sn O O O O W W O O O O Sn Sn O O O O W W O O O O Sn Sn O O O O W W O O O O Sn O O Mo Mo O O O O Mo Mo O O O O Mo Mo O O O O Mo Mo O O O O Mo Mo O O", "substrate_atoms": 48, "positions_from_the_learned_potential_A": [[3.76, 3.9, 7.37], [0.46, 4.72, 8.27], [4.38, 2.09, 8.22], [2.32, 0.75, 9.35], [2.75, 3.66, 9.31], [3.7, 1.72, 9.88], [1.23, 4.56, 9.93], [4.81, 0.43, 10.46], [0.26, 3.18, 10.49], [1.99, 5.02, 11.62], [2.98, 2.25, 11.55], [3.59, 4.17, 12.79], [1.39, 1.39, 12.79], [2.98, 0.55, 14.0], [2.0, 3.33, 14.0], [4.98, 4.86, 15.14], [0.0, 2.08, 15.14], [1.24, 3.68, 15.7], [3.73, 0.89, 15.7], [2.49, 4.86, 16.26], [2.49, 2.08, 16.26], [4.49, 0.55, 17.4], [0.49, 3.33, 17.4], [3.88, 4.17, 18.62], [1.1, 1.39, 18.62], [0.49, 5.01, 19.84], [4.49, 2.23, 19.84], [2.49, 0.7, 20.98], [2.49, 3.48, 20.98], [3.73, 1.89, 21.54], [1.24, 4.67, 21.54], [0.0, 0.7, 22.09], [4.98, 3.48, 22.09], [2.0, 5.01, 23.24], [2.98, 2.23, 23.24], [3.59, 4.17, 24.45], [1.39, 1.39, 24.45], [3.0, 0.53, 25.6], [2.02, 3.29, 25.67], [0.16, 5.08, 26.74], [4.74, 2.34, 26.73], [1.28, 3.81, 27.34], [3.72, 0.99, 27.31], [2.66, 4.81, 27.86], [2.26, 1.91, 27.93], [4.57, 0.78, 28.91], [0.61, 3.46, 29.02], [1.04, 1.7, 29.97], [3.15, 5.2, 43.03], [2.76, 2.32, 42.79], [3.22, 3.84, 41.7], [3.17, 0.88, 41.58], [4.32, 2.37, 40.83], [4.38, 5.12, 40.71], [1.81, 3.77, 40.49], [1.75, 0.9, 40.36], [0.73, 2.48, 39.35], [0.79, 4.96, 39.23], [4.76, 0.96, 38.37], [4.64, 3.68, 38.22], [2.18, 2.33, 38.08], [2.27, 5.05, 37.94], [3.27, 1.06, 37.02], [3.2, 3.52, 36.86], [4.21, 5.1, 35.96], [4.31, 2.25, 35.8], [1.84, 0.92, 35.68], [1.72, 3.61, 35.53], [0.71, 5.19, 34.65], [0.76, 2.09, 34.52], [4.76, 3.7, 33.57], [4.64, 0.79, 33.41], [2.11, 5.03, 33.23], [2.19, 2.23, 33.07], [3.34, 3.7, 32.35], [3.23, 0.67, 32.11], [4.11, 2.24, 31.26], [3.28, 4.82, 30.83]], "relaxed_positions_A": [[3.76, 3.9, 7.37], [0.46, 4.72, 8.27], [4.38, 2.09, 8.22], [2.32, 0.75, 9.35], [2.75, 3.66, 9.31], [3.7, 1.72, 9.88], [1.23, 4.56, 9.93], [4.81, 0.43, 10.46], [0.26, 3.18, 10.49], [1.99, 5.02, 11.62], [2.98, 2.25, 11.55], [3.59, 4.17, 12.79], [1.39, 1.39, 12.79], [2.98, 0.55, 14.0], [2.0, 3.33, 14.0], [4.98, 4.86, 15.14], [0.0, 2.08, 15.14], [1.24, 3.68, 15.7], [3.73, 0.89, 15.7], [2.49, 4.86, 16.26], [2.49, 2.08, 16.26], [4.49, 0.55, 17.4], [0.49, 3.33, 17.4], [3.88, 4.17, 18.62], [1.1, 1.39, 18.62], [0.49, 5.01, 19.84], [4.49, 2.23, 19.84], [2.49, 0.7, 20.98], [2.49, 3.48, 20.98], [3.73, 1.89, 21.54], [1.24, 4.67, 21.54], [0.0, 0.7, 22.09], [4.98, 3.48, 22.09], [2.0, 5.01, 23.24], [2.98, 2.23, 23.24], [3.59, 4.17, 24.45], [1.39, 1.39, 24.45], [3.0, 0.55, 25.63], [2.01, 3.3, 25.7], [0.15, 5.1, 26.77], [4.73, 2.36, 26.78], [1.28, 3.82, 27.35], [3.72, 1.0, 27.32], [2.64, 4.83, 27.88], [2.25, 1.92, 27.96], [4.54, 0.78, 28.97], [0.61, 3.47, 29.04], [1.07, 1.71, 29.92], [3.11, 5.36, 42.91], [2.72, 2.48, 42.67], [3.18, 4.01, 41.58], [3.13, 1.05, 41.46], [4.28, 2.53, 40.72], [4.34, 5.28, 40.59], [1.77, 3.93, 40.37], [1.71, 1.06, 40.24], [0.7, 2.64, 39.23], [0.75, 5.12, 39.11], [4.72, 1.13, 38.25], [4.6, 3.84, 38.1], [2.14, 2.5, 37.97], [2.23, 5.21, 37.82], [3.24, 1.22, 36.9], [3.16, 3.69, 36.74], [4.18, 5.26, 35.86], [4.28, 2.4, 35.7], [1.8, 1.07, 35.58], [1.69, 3.76, 35.4], [0.69, 5.36, 34.52], [0.71, 2.23, 34.4], [4.76, 3.85, 33.45], [4.6, 0.93, 33.3], [2.11, 5.17, 33.14], [2.18, 2.36, 32.97], [3.33, 3.79, 32.26], [3.13, 0.79, 31.89], [4.07, 2.35, 31.2], [3.0, 4.84, 30.75]], "largest_force_eV_per_A": 0.076}, "notes_on_the_results": {"warnings": ["SnWO₄'s bare levels, and so the dipole, are those of its partly filled plane, and may be far from a real surface's. So may the line-up, where the crystals hardly bond.", "The joined cell has rearranged, moving an atom of O in MoO₂ by 1.3 Å, and another search could end elsewhere."]}, "run_times": ["structure search with the learned potential PET-MAD and D3 (78 atoms): 206 s on 16 vCPUs (AMD EPYC).", "r²SCAN+rVV10 potentials and edges of a bulk crystal in our DFT code (24 atoms): 9 s on 16 vCPUs (AMD EPYC).", "HSE06 band edges of a bulk crystal in our DFT code (24 atoms): 11 s on 60 vCPUs (AMD EPYC).", "r²SCAN+rVV10 relaxation of a slab in our DFT code, 3 runs (30 to 78 atoms): 53 to 648 s each on 16 vCPUs (Intel Xeon).", "r²SCAN+rVV10 single point of a slab in our DFT code, 3 runs (30 to 78 atoms): 63 to 155 s each on 16 vCPUs (AMD EPYC, Intel Xeon)."]}